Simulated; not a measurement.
{"series": "O replaced by 2 Cl, on bare monoclinic WO₃(001)", "what_changes": "the coverage", "about": "These values are gathered from the members' own records, and the series may have further members that aren't given here. A pair of members is compared in the methods that have both. The methods disagree on it if two put it in opposite orders, each by more than any stated margin, and it's otherwise too close to tell if one is within that margin. Signs are counted likewise. A percentage is null where the mean size is within the margin. Agreement between methods doesn't show that they're right.", "quantities": [{"quantity": "the mean energy of O(surface) + 2 HCl(g) → 2 Cl(surface) + H₂O(g), in eV", "methods_and_checks": ["r²SCAN+rVV10, on the lowest structures that a search on learned potentials and DFT's relaxations found. A mean or a change counts from the starting surface. RPBE, rev-vdW-DF2 and HSE06 are single points on the r²SCAN+rVV10 structures and lattice, and of those only rev-vdW-DF2 has dispersion. The cell keeps the untreated lattice, so a modified layer can be strained. Energies have no zero-point, thermal or spin–orbit terms, and none is a barrier. These values haven't been checked against measurements."], "members": [{"member": "0.9 per nm², or 1/2 for each (1×1) cell of the unreconstructed face", "note": "The added atoms lie on the surface, and break none of its back bonds.", "r²SCAN+rVV10": -0.43, "RPBE": 0.58, "rev-vdW-DF2": -0.28, "HSE06": 0.11}, {"member": "1.8 per nm², or 1 for each (1×1) cell of the unreconstructed face", "note": "The added atoms lie on the surface, and break none of its back bonds.", "r²SCAN+rVV10": -0.64, "RPBE": 0.38, "rev-vdW-DF2": -0.49, "HSE06": -0.12}, {"member": "2.8 per nm², or 3/2 for each (1×1) cell of the unreconstructed face", "note": "The added atoms lie on the surface, and break none of its back bonds.", "r²SCAN+rVV10": -0.64, "RPBE": 0.4, "rev-vdW-DF2": -0.5, "HSE06": -0.11}, {"member": "3.7 per nm², or 2 for each (1×1) cell of the unreconstructed face", "note": "The added atoms lie on the surface, and break none of its back bonds.", "r²SCAN+rVV10": -0.74, "RPBE": 0.32, "rev-vdW-DF2": -0.6, "HSE06": -0.21}, {"member": "5.5 per nm², or 3 for each (1×1) cell of the unreconstructed face", "note": "Back bonds broken in the cell, besides those of the atoms that were exchanged: 3. Added atoms that lie beneath a neighbour: 1. Atoms other than H, N, O, S and halogens that lie over 1.2 Å from the starting places that they best match: 1 W (up to 6.0 Å; 1 lifted by over 1.5 Å, and at most 3.1). DFT also reached a lower structure, which doesn't count, as WCl₄O had come off it. The lowest that doesn't count lies 0.33 eV a cell below this one (39% of the first reaction's size).", "r²SCAN+rVV10": -0.14, "RPBE": 0.59, "rev-vdW-DF2": -0.07, "HSE06": 0.24}], "agreement": {"margin": 0.03, "all methods": {"on_each_member's_sign": {"agree": 0, "disagree": 5}, "on_each_pair's_order": {"agree": 8, "disagree": 0, "too_close_to_tell": 2}}, "RPBE against r²SCAN+rVV10": {"on_each_member's_sign": {"agree": 0, "disagree": 5}, "on_each_pair's_order": {"agree": 8, "disagree": 0, "too_close_to_tell": 2}, "mean_difference": 0.972, "mean_absolute_difference_as_percent_of_the_mean_size": 187.6, "mean_absolute_difference_in_changes_between_members_as_percent_of_their_mean_size": 48.9}, "rev-vdW-DF2 against r²SCAN+rVV10": {"on_each_member's_sign": {"agree": 5, "disagree": 0}, "on_each_pair's_order": {"agree": 9, "disagree": 0, "too_close_to_tell": 1}, "mean_difference": 0.13, "mean_absolute_difference_as_percent_of_the_mean_size": 25.1, "mean_absolute_difference_in_changes_between_members_as_percent_of_their_mean_size": 12.1}, "HSE06 against r²SCAN+rVV10": {"on_each_member's_sign": {"agree": 3, "disagree": 2}, "on_each_pair's_order": {"agree": 9, "disagree": 0, "too_close_to_tell": 1}, "mean_difference": 0.5, "mean_absolute_difference_as_percent_of_the_mean_size": 96.5, "mean_absolute_difference_in_changes_between_members_as_percent_of_their_mean_size": 23.4}}}, {"quantity": "the rise of the vacuum level over the slab's inside, in eV", "methods_and_checks": [{"for": ["0.9 per nm², or 1/2 for each (1×1) cell of the unreconstructed face", "1.8 per nm², or 1 for each (1×1) cell of the unreconstructed face", "2.8 per nm², or 3/2 for each (1×1) cell of the unreconstructed face", "3.7 per nm², or 2 for each (1×1) cell of the unreconstructed face"], "about": "r²SCAN+rVV10, on the lowest structures that a search on learned potentials and DFT's relaxations found. A mean or a change counts from the starting surface. RPBE, rev-vdW-DF2 and HSE06 are single points on the r²SCAN+rVV10 structures and lattice, and of those only rev-vdW-DF2 has dispersion. The cell keeps the untreated lattice, so a modified layer can be strained. Energies have no zero-point, thermal or spin–orbit terms, and none is a barrier. These values haven't been checked against measurements."}, {"for": ["5.5 per nm², or 3 for each (1×1) cell of the unreconstructed face"], "about": "r²SCAN+rVV10, on the lowest structures that a search on learned potentials and DFT's relaxations found. A mean or a change counts from the starting surface. RPBE, rev-vdW-DF2 and HSE06 are single points on the r²SCAN+rVV10 structures and lattice, and of those only rev-vdW-DF2 has dispersion. The cell keeps the untreated lattice, so a modified layer can be strained. Energies have no zero-point, thermal or spin–orbit terms, and none is a barrier. These values haven't been checked against measurements. A rebuilt layer's shift of levels depends on the structure that its search ended in, which all the methods share. In 76 such layers a second search moved it by a mean 22% (0.24 eV) in r²SCAN+rVV10, and by up to 2 eV, with a change of sign. It moved 78 plain overlayers' shifts by a mean 4%, and seven of those by 0.05 to 0.5 eV."}], "members": [{"member": "0.9 per nm², or 1/2 for each (1×1) cell of the unreconstructed face", "r²SCAN+rVV10": 0.3, "RPBE": 0.3, "rev-vdW-DF2": 0.26, "HSE06": 0.3}, {"member": "1.8 per nm², or 1 for each (1×1) cell of the unreconstructed face", "r²SCAN+rVV10": 0.38, "RPBE": 0.39, "rev-vdW-DF2": 0.3, "HSE06": 0.39}, {"member": "2.8 per nm², or 3/2 for each (1×1) cell of the unreconstructed face", "r²SCAN+rVV10": 0.4, "RPBE": 0.42, "rev-vdW-DF2": 0.31, "HSE06": 0.43}, {"member": "3.7 per nm², or 2 for each (1×1) cell of the unreconstructed face", "r²SCAN+rVV10": 0.4, "RPBE": 0.41, "rev-vdW-DF2": 0.29, "HSE06": 0.43}, {"member": "5.5 per nm², or 3 for each (1×1) cell of the unreconstructed face", "r²SCAN+rVV10": 0.17, "RPBE": 0.22, "rev-vdW-DF2": 0.1, "HSE06": 0.17}], "agreement": {"margin": 0.03, "all methods": {"on_each_member's_sign": {"agree": 5, "disagree": 0}, "on_each_pair's_order": {"agree": 6, "disagree": 0, "too_close_to_tell": 4}}, "RPBE against r²SCAN+rVV10": {"on_each_member's_sign": {"agree": 5, "disagree": 0}, "on_each_pair's_order": {"agree": 7, "disagree": 0, "too_close_to_tell": 3}, "mean_difference": 0.018, "mean_absolute_difference_as_percent_of_the_mean_size": 5.5, "mean_absolute_difference_in_changes_between_members_as_percent_of_their_mean_size": 19.6}, "rev-vdW-DF2 against r²SCAN+rVV10": {"on_each_member's_sign": {"agree": 5, "disagree": 0}, "on_each_pair's_order": {"agree": 6, "disagree": 0, "too_close_to_tell": 4}, "mean_difference": -0.078, "mean_absolute_difference_as_percent_of_the_mean_size": 23.6, "mean_absolute_difference_in_changes_between_members_as_percent_of_their_mean_size": 28.6}, "HSE06 against r²SCAN+rVV10": {"on_each_member's_sign": {"agree": 5, "disagree": 0}, "on_each_pair's_order": {"agree": 7, "disagree": 0, "too_close_to_tell": 3}, "mean_difference": 0.014, "mean_absolute_difference_as_percent_of_the_mean_size": 4.2, "mean_absolute_difference_in_changes_between_members_as_percent_of_their_mean_size": 16.1}}}, {"quantity": "the energy to take off WO₂Cl₂(g), in eV", "methods_and_checks": ["r²SCAN+rVV10. Each value is one local removal from the lowest structure that a search found, with ligands from within 5 Å. What stays behind was only relaxed, so a value is an upper bound, and can jump by several eV between members with the atom that was within reach and how well its hole heals. All the methods share those structures, so their agreement doesn't make such a jump a trend in etching. None has been checked against a measurement. RPBE, rev-vdW-DF2 and HSE06 are single points on the r²SCAN+rVV10 structures and lattice, and of those only rev-vdW-DF2 has dispersion. The cell keeps the untreated lattice, so a modified layer can be strained. Energies have no zero-point, thermal or spin–orbit terms, and none is a barrier."], "members": [{"member": "0.9 per nm², or 1/2 for each (1×1) cell of the unreconstructed face", "note": "Bonds cut: 5 W–O and 1 W–Cl. It had 3 of its 4 ligands, and took 1 from other atoms.", "r²SCAN+rVV10": 4.14, "RPBE": 0.92, "rev-vdW-DF2": 3.49, "HSE06": 2.59}, {"member": "1.8 per nm², or 1 for each (1×1) cell of the unreconstructed face", "note": "Bonds cut: 5 W–O and 1 W–Cl. It had 3 of its 4 ligands, and took 1 from other atoms.", "r²SCAN+rVV10": 3.62, "RPBE": 0.4, "rev-vdW-DF2": 3.05, "HSE06": 2.03}, {"member": "2.8 per nm², or 3/2 for each (1×1) cell of the unreconstructed face", "note": "Bonds cut: 5 W–O and 1 W–Cl. It had 3 of its 4 ligands, and took 1 from other atoms.", "r²SCAN+rVV10": 3.55, "RPBE": 0.31, "rev-vdW-DF2": 3.0, "HSE06": 1.92}, {"member": "3.7 per nm², or 2 for each (1×1) cell of the unreconstructed face", "note": "Bonds cut: 5 W–O and 1 W–Cl. It had 3 of its 4 ligands, and took 1 from other atoms.", "r²SCAN+rVV10": 3.94, "RPBE": 0.55, "rev-vdW-DF2": 3.37, "HSE06": 2.42}, {"member": "5.5 per nm², or 3 for each (1×1) cell of the unreconstructed face", "note": "Bonds cut: 4 W–O. It had 4 of its 4 ligands already.", "r²SCAN+rVV10": 2.99, "RPBE": -0.85, "rev-vdW-DF2": 2.38, "HSE06": 1.08}], "agreement": {"margin": 0.03, "all methods": {"on_each_member's_sign": {"agree": 4, "disagree": 1}, "on_each_pair's_order": {"agree": 10, "disagree": 0}}, "RPBE against r²SCAN+rVV10": {"on_each_member's_sign": {"agree": 4, "disagree": 1}, "on_each_pair's_order": {"agree": 10, "disagree": 0}, "mean_difference": -3.38, "mean_absolute_difference_as_percent_of_the_mean_size": 92.7, "mean_absolute_difference_in_changes_between_members_as_percent_of_their_mean_size": 52.4}, "rev-vdW-DF2 against r²SCAN+rVV10": {"on_each_member's_sign": {"agree": 5, "disagree": 0}, "on_each_pair's_order": {"agree": 10, "disagree": 0}, "mean_difference": -0.59, "mean_absolute_difference_as_percent_of_the_mean_size": 16.2, "mean_absolute_difference_in_changes_between_members_as_percent_of_their_mean_size": 8.9}, "HSE06 against r²SCAN+rVV10": {"on_each_member's_sign": {"agree": 5, "disagree": 0}, "on_each_pair's_order": {"agree": 10, "disagree": 0}, "mean_difference": -1.64, "mean_absolute_difference_as_percent_of_the_mean_size": 45.0, "mean_absolute_difference_in_changes_between_members_as_percent_of_their_mean_size": 32.0}}}]}